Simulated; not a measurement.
{"material": "P6/mmm SrPd₅(0001) on C2/c Al₂Ge₂O₇(11-1)", "family": "metals on semiconductors and insulators", "design": {"substrate": "Al2Ge2O7", "film": "SrPd5", "fit": 1}, "method": "One abrupt interface between two stoichiometric slabs in vacuum, at 0 K, with the film strained to the substrate. Indices are on the axes of each space group's standard setting. Each crystal was relaxed beforehand in r²SCAN+rVV10 in VASP. The learned potential PET-MAD ranked its faces and endings, and with D3 chose the arrangement, and but for magnetic metals and some other magnets set the film's thinning and inner displacements and each slab's far face, which DFT holds as they are. r²SCAN+rVV10 in our DFT code (PAW, 480 eV, dipole correction) relaxed up to 6 Å on each side of the interface, and the same atoms of each slab alone, for up to three pairs of endings. The values are those of the pair with the highest work of separation less the cost of its two cuts, which is the potential's less what the bare slabs gain in DFT. That pair's bare substrate is then looked up in a table, made once beforehand, of the slabs that this library's calculations relaxed for the same cut of that face. The lowest in the same cell and on the same k-mesh is taken, unless one on another mesh, or in a smaller cell that tiles this one, is clearly lower. Any with more paired anions is passed over. The table's slab is run as it stands, in this cell and on this k-mesh, and here it's 0.05 J/m² lower than the search's own. So the work of separation, the substrate's bare levels and the dipole are that slab's. The bare film is the search's own, and may not be its lowest. The field that carries the joined cell's band edges to the interface is still fitted with the search's own slab. Band edges are those of the unstrained bulk crystals in HSE06, plus any spin–orbit shift, lined up by the atoms' potentials in each slab's middle, and followed to the interface along any field there. The spin–orbit shifts of Al₂Ge₂O₇ are from r²SCAN in VASP.", "check_against_measurements": {"summary": "The barriers were compared with published measurements on 249 pairs, whatever face was measured and with a pair's two barriers related by its measured gap, and were 0.45 eV off for electrons and 0.53 for holes (root mean square), with the largest misses on wide gaps. Their differences between two substrates under one metal beat predicting none, though for electrons only narrowly without the gaps of over 5 eV, but those between two metals on one substrate didn't: they were 0.44 eV off against 0.38, though 70% of those measured at 0.2 eV or more had the right sign. The works were compared with those of 62 pairs, mostly from liquid drops on ceramics or glass and then raised by 28% (the median by which the solid metals' calculated surface energies exceed their liquids' measured surface tensions), and were 0.76 J/m² too high on average, most of all on nitrides, SiC and diamond, and their differences were worse than predicting none (1.04 against 0.54 J/m²). The dipole is unchecked. Where two metals' barriers were calculated to differ by 0.65 eV or more, the measured difference was typically a third of that, so a ranking of metals is the calculation's, and may not hold in real contacts. The 25 electron barriers that were calculated at 0.6 eV or less, with 1.5 eV or more for holes, were 0.5 eV too low on average. About a fifth of the library was added after this comparison: most of its magnets, ordered alloys and semimetals, every crystal of over 24 atoms, and those with Pr, Nd or a noble gas. Eleven electron barriers with those metals, seven of them Cr's, were then 0.77 eV off, or 0.43 without Cr on BN, which was 2.2 eV too low. Three more were stopped unfinished.", "properties": {"electron barrier": {"bar": "missed, with an error in a change of substrate of 0.63 eV, against a bar of 0.40 and 1.31 for predicting no change", "least_change_taken_as_resolved": "0.65 eV"}, "hole barrier": {"bar": "missed, with an error in a change of substrate of 0.80 eV, against a bar of 0.40 and 1.71 for predicting no change", "least_change_taken_as_resolved": "0.8 eV"}}, "failed": {"a barrier's change between two metals on one substrate": "an error of 0.44 eV, against a bar of 0.40 and 0.38 for predicting no change", "work of separation": "an error in a change of 1.04 J/m², against a bar of 0.45 and 0.54 for predicting no change"}}, "known_limit": "Against measurements of liquid metals on crystals with a gap, this method's works of separation did worse than predicting no change. They are those of ideal, clean faces, and can be many times the measured ones, above all on diamond, SiC and nitrides.", "warnings": ["Nothing tests how far the two crystals would react in time, or whether this interface could be grown. Other faces, endings or oxygen contents can give very different values."], "caution": "Some of these results are doubtful; see the notes after them.", "substrate": {"formula": "Al2Ge2O7", "space_group": "C2/c", "lattice_lengths_A": [7.105, 7.725, 9.703], "face": "(11-1)", "cells_in_the_ending": 1, "outer_planes_before_relaxing": "AlO₃, AlO at 0.7 Å, Ge₂ at 1.2 Å, O₃ at 1.8 Å", "on_the_relaxed_bare_face": "each element's outermost atom lies at a depth of 0.0 Å for O, 0.9 Å for Al and 1.0 Å for Ge", "hse06_gap_eV": 5.66, "r2scan_rvv10_gap_without_spin_orbit_coupling_eV": 4.42, "spin_orbit_coupling_included": true, "bare_ionisation_energy_eV": 9.88, "bare_electron_affinity_eV": 4.23}, "film": {"formula": "SrPd5", "space_group": "P6/mmm", "lattice_lengths_A": [5.387, 5.387, 4.39], "face": "(0001)", "cells_in_the_ending": 1, "outer_planes_before_relaxing": "SrPd₂, Pd₃ at 2.2 Å", "on_the_relaxed_bare_face": "each element's outermost atom lies at a depth of 0.0 Å for Pd and 0.3 Å for Sr", "note": "The lattice lengths are the unstrained crystal's, and the bare levels the strained film's.", "bare_work_function_eV": 3.9}, "fit": "4 cells of SrPd₅(0001) on 2 of Al₂Ge₂O₇(11-1), with [11-20] along [1-10], in 99.7 Å² and 248 atoms; the film is strained by +1.9% and −2.7% in the plane and +0.5% along its normal", "values": {"electron_barrier_eV": 1.49, "hole_barrier_eV": 4.17, "work_of_separation_J_per_m2": 1.33, "shortest_distance_across_A": 2.15, "interface_dipole_eV": -1.82}, "standard_errors": {}, "definitions": {"electron_barrier_eV": "The substrate's conduction edge less the Fermi level.", "hole_barrier_eV": "The Fermi level less the substrate's valence edge.", "work_of_separation_J_per_m2": "The energy to part the interface into two relaxed slabs, with the film still strained.", "shortest_distance_across_A": "The shortest distance between an atom of the substrate and one of the film.", "interface_dipole_eV": "How far joining raises the film's levels against the substrate's, from where a common vacuum level puts them."}, "search": ["the learned potential PET-MAD, with D3's dispersion, relaxed 32 placings of 2 pairs of endings, and has a work of separation of 1.44 J/m² for this one, against its own bare slabs", "Al₂Ge₂O₇ ends, before relaxing and in one cell of its face, in AlO₃, AlO at 0.7 Å, Ge₂ at 1.2 Å, O₃ at 1.8 Å", "SrPd₅ ends, before relaxing and in one cell of its face, in SrPd₂, Pd₃ at 2.2 Å"], "other_endings": ["with SrPd₅ ending in Pd₃, SrPd₂ at 2.2 Å, the search's own cells rank 0.51 J/m² behind in the same DFT, and that pair was taken no further"], "bonding": "shortest distance across 2.15 Å (Pd–O, the film's atom first); contacts within 1.17 times their covalent radii and 0.7 Å of both atoms' shortest: Pd–O 6.0 per nm² at 2.15–2.36 Å, Sr–O 5.0 per nm² at 2.37–2.69 Å, Pd–Ge 2.0 per nm² at 2.40–2.45 Å, Pd–Al 3.0 per nm² at 2.50–2.93 Å", "structure": {"cell_A": [[5.248, 0.0, 0.0], [0.209, 18.996, 0.0], [0.0, 0.0, 46.08]], "symbols": "O O O Al O Al Ge Ge O O O O O O Ge Ge Al O Al O O O O O O Al O Al Ge Ge O O O O O O Ge Ge Al O Al O O O O O O Al O Al Ge Ge O O O O O O Ge Ge Al O Al O O O O O O Al O Al Ge Ge O O O O O O Ge Ge Al O Al O O O O O O Al O Al Ge Ge O O O O O O Ge Ge Al O Al O O O O O O Al O Al Ge Ge O O O O O O Ge Ge Al O Al O O O O O O Al O Al Ge Ge O O O O O O Ge Ge Al O Al O O O O O O Al O Al Ge Ge O O O O O O Ge Ge Al O Al O O O Pd Pd Pd Sr Pd Pd Pd Pd Pd Sr Pd Pd Pd Pd Pd Sr Pd Pd Pd Pd Pd Sr Pd Pd Pd Pd Pd Sr Pd Pd Pd Pd Pd Sr Pd Pd Pd Pd Pd Sr Pd Pd Pd Pd Pd Sr Pd Pd Pd Pd Pd Sr Pd Pd Pd Pd Pd Sr Pd Pd Pd Pd Pd Sr Pd Pd Pd Pd Pd Sr Pd Pd", "substrate_atoms": 176, "positions_from_the_learned_potential_A": [[4.86, 8.17, 7.07], [4.29, 0.91, 7.18], [1.19, 3.18, 7.07], [0.39, 9.53, 7.9], [3.16, 5.64, 7.26], [1.79, 4.68, 7.81], [0.23, 1.97, 7.89], [4.32, 6.75, 7.93], [0.49, 5.77, 8.53], [4.48, 2.93, 8.92], [1.0, 8.81, 9.32], [1.51, 1.03, 8.88], [3.7, 7.37, 9.45], [2.07, 4.2, 9.55], [3.56, 3.52, 10.23], [2.28, 8.07, 10.12], [0.83, 5.26, 10.41], [4.5, 4.75, 10.91], [1.59, 0.97, 10.84], [1.53, 6.79, 11.06], [2.83, 9.4, 11.15], [3.09, 2.08, 11.14], [0.14, 9.38, 11.89], [0.49, 2.11, 11.87], [1.67, 4.67, 12.09], [4.21, 0.96, 12.12], [3.87, 6.95, 12.43], [2.29, 6.27, 12.7], [0.92, 3.38, 13.05], [4.92, 8.13, 13.06], [1.14, 7.33, 13.62], [4.63, 3.98, 13.63], [4.28, 0.72, 13.84], [1.95, 2.74, 14.25], [4.32, 8.98, 14.46], [2.56, 5.63, 14.47], [4.04, 4.83, 15.03], [0.06, 0.08, 15.04], [1.41, 6.69, 15.39], [5.08, 6.02, 15.66], [2.02, 2.51, 15.97], [2.04, 8.29, 16.0], [0.49, 1.39, 16.15], [3.55, 3.61, 16.23], [3.11, 1.36, 16.87], [0.92, 3.59, 16.94], [2.11, 6.18, 17.1], [4.64, 2.47, 17.13], [4.31, 8.45, 17.44], [2.73, 7.78, 17.7], [1.35, 4.89, 18.06], [2.63, 0.15, 18.07], [1.58, 8.84, 18.63], [5.07, 5.49, 18.63], [4.71, 2.23, 18.85], [2.39, 4.25, 19.26], [2.03, 0.99, 19.47], [3.0, 7.14, 19.47], [4.47, 6.34, 20.04], [0.5, 1.59, 20.05], [1.85, 8.2, 20.4], [0.27, 7.53, 20.67], [2.44, 4.03, 20.98], [4.97, 0.31, 21.0], [0.89, 2.89, 21.22], [4.0, 5.11, 21.24], [3.48, 2.91, 22.02], [1.39, 5.1, 22.01], [2.65, 7.65, 22.13], [5.07, 4.02, 22.25], [1.96, 0.44, 22.49], [3.23, 9.26, 22.67], [1.85, 6.39, 23.11], [2.92, 1.69, 23.14], [4.41, 0.82, 23.62], [0.42, 7.31, 23.55], [5.01, 4.17, 23.98], [2.69, 5.84, 24.49], [2.26, 2.36, 24.61], [3.6, 8.74, 24.59], [5.09, 7.9, 25.07], [1.3, 2.6, 26.09], [4.63, 0.1, 25.22], [0.88, 9.1, 25.87], [4.09, 4.99, 25.17], [0.17, 1.2, 26.26], [3.72, 4.13, 26.65], [4.82, 6.48, 26.04], [2.34, 17.67, 7.07], [1.77, 10.41, 7.18], [3.92, 12.68, 7.07], [2.91, 0.04, 7.9], [0.64, 15.13, 7.26], [4.52, 14.18, 7.81], [2.96, 11.46, 7.89], [1.81, 16.25, 7.93], [3.22, 15.26, 8.53], [1.96, 12.43, 8.92], [3.73, 18.31, 9.32], [4.24, 10.53, 8.88], [1.18, 16.87, 9.45], [4.79, 13.7, 9.55], [1.04, 13.02, 10.23], [5.01, 17.57, 10.12], [3.56, 14.76, 10.41], [1.98, 14.25, 10.91], [4.32, 10.47, 10.84], [4.26, 16.29, 11.06], [0.32, 18.9, 11.15], [0.57, 11.58, 11.14], [2.87, 18.88, 11.89], [3.21, 11.61, 11.87], [4.4, 14.17, 12.09], [1.69, 10.46, 12.12], [1.35, 16.44, 12.43], [5.02, 15.77, 12.7], [3.65, 12.88, 13.05], [2.4, 17.63, 13.06], [3.87, 16.83, 13.62], [2.11, 13.48, 13.63], [1.76, 10.22, 13.84], [4.68, 12.24, 14.25], [1.8, 18.48, 14.46], [5.29, 15.13, 14.47], [1.52, 14.33, 15.03], [2.79, 9.58, 15.04], [4.14, 16.19, 15.39], [2.56, 15.52, 15.66], [4.75, 12.0, 15.97], [4.77, 17.79, 16.0], [3.22, 10.89, 16.15], [1.03, 13.11, 16.23], [0.59, 10.86, 16.87], [3.65, 13.08, 16.94], [4.84, 15.68, 17.1], [2.13, 11.97, 17.13], [1.79, 17.95, 17.44], [0.21, 17.28, 17.7], [4.08, 14.39, 18.06], [0.11, 9.64, 18.07], [4.31, 18.34, 18.63], [2.55, 14.99, 18.63], [2.19, 11.73, 18.85], [5.12, 13.75, 19.26], [4.76, 10.49, 19.47], [0.48, 16.63, 19.47], [1.95, 15.83, 20.04], [3.23, 11.09, 20.05], [4.58, 17.7, 20.4], [3.0, 17.02, 20.67], [5.2, 13.51, 20.96], [2.49, 9.8, 21.02], [3.68, 12.37, 21.19], [1.48, 14.62, 21.25], [1.05, 12.39, 21.91], [4.09, 14.59, 21.93], [5.24, 17.19, 22.11], [2.59, 13.47, 22.13], [4.78, 9.97, 22.44], [0.58, 18.81, 22.67], [4.43, 15.92, 23.01], [0.58, 11.15, 23.06], [2.05, 10.32, 23.6], [2.87, 16.51, 23.53], [2.72, 13.24, 23.88], [5.34, 15.33, 24.32], [5.3, 11.93, 24.54], [0.83, 18.06, 24.48], [2.25, 17.16, 25.0], [3.77, 12.62, 25.07], [2.38, 9.82, 25.31], [3.4, 18.25, 25.77], [0.24, 15.1, 26.03], [3.08, 11.28, 26.02], [4.2, 13.85, 26.27], [1.84, 15.93, 26.19], [1.47, 12.72, 39.01], [2.75, 10.34, 38.96], [4.09, 12.71, 39.0], [2.81, 15.09, 36.87], [2.77, 11.94, 36.79], [0.17, 13.49, 36.79], [1.47, 12.71, 34.61], [2.75, 10.34, 34.62], [4.09, 12.71, 34.61], [2.81, 15.08, 32.49], [2.77, 11.9, 32.44], [5.39, 13.51, 32.43], [1.45, 12.7, 30.26], [2.7, 10.31, 30.27], [4.07, 12.67, 30.23], [2.86, 15.03, 28.31], [2.51, 11.81, 28.07], [0.29, 13.45, 28.04], [4.04, 7.97, 39.01], [0.08, 5.59, 38.96], [1.42, 7.96, 39.0], [0.13, 10.34, 36.87], [0.09, 7.19, 36.79], [2.74, 8.74, 36.79], [4.04, 7.96, 34.61], [0.08, 5.59, 34.62], [1.42, 7.96, 34.61], [5.36, 10.33, 32.47], [5.32, 7.16, 32.43], [2.71, 8.75, 32.44], [3.96, 7.95, 30.24], [5.3, 5.59, 30.2], [1.33, 7.99, 30.25], [5.2, 10.32, 28.06], [5.27, 7.24, 28.06], [2.62, 8.74, 28.01], [1.36, 3.22, 39.01], [2.65, 0.84, 38.96], [3.99, 3.21, 39.0], [2.7, 5.59, 36.87], [2.67, 2.44, 36.79], [0.07, 3.99, 36.79], [1.36, 3.21, 34.61], [2.65, 0.84, 34.62], [3.99, 3.21, 34.61], [2.7, 5.59, 32.47], [2.67, 2.43, 32.42], [0.09, 4.03, 32.42], [1.42, 3.28, 30.21], [2.7, 0.87, 30.23], [4.03, 3.25, 30.25], [2.66, 5.62, 28.18], [2.8, 2.48, 27.98], [0.18, 3.86, 27.88], [4.14, 17.46, 39.01], [0.18, 15.09, 38.96], [1.52, 17.46, 39.0], [0.03, 0.84, 36.87], [0.2, 16.69, 36.79], [2.85, 18.24, 36.79], [4.14, 17.46, 34.61], [0.18, 15.09, 34.62], [1.52, 17.46, 34.61], [0.03, 0.85, 32.58], [0.23, 16.67, 32.42], [2.85, 18.26, 32.42], [4.19, 17.44, 30.25], [0.2, 15.07, 30.23], [1.59, 17.42, 30.21], [0.13, 0.83, 28.65], [5.38, 16.69, 27.97], [3.05, 18.31, 28.01]], "relaxed_positions_A": [[4.86, 8.17, 7.07], [4.29, 0.91, 7.18], [1.19, 3.18, 7.07], [0.39, 9.53, 7.9], [3.16, 5.64, 7.26], [1.79, 4.68, 7.81], [0.23, 1.97, 7.89], [4.32, 6.75, 7.93], [0.49, 5.77, 8.53], [4.48, 2.93, 8.92], [1.0, 8.81, 9.32], [1.51, 1.03, 8.88], [3.7, 7.37, 9.45], [2.07, 4.2, 9.55], [3.56, 3.52, 10.23], [2.28, 8.07, 10.12], [0.83, 5.26, 10.41], [4.5, 4.75, 10.91], [1.59, 0.97, 10.84], [1.53, 6.79, 11.06], [2.83, 9.4, 11.15], [3.09, 2.08, 11.14], [0.14, 9.38, 11.89], [0.49, 2.11, 11.87], [1.67, 4.67, 12.09], [4.21, 0.96, 12.12], [3.87, 6.95, 12.43], [2.29, 6.27, 12.7], [0.92, 3.38, 13.05], [4.92, 8.13, 13.06], [1.14, 7.33, 13.62], [4.63, 3.98, 13.63], [4.28, 0.72, 13.84], [1.95, 2.74, 14.25], [4.32, 8.98, 14.46], [2.56, 5.63, 14.47], [4.04, 4.83, 15.03], [0.06, 0.08, 15.04], [1.41, 6.69, 15.39], [5.08, 6.02, 15.66], [2.02, 2.51, 15.97], [2.04, 8.29, 16.0], [0.49, 1.39, 16.15], [3.55, 3.61, 16.23], [3.11, 1.36, 16.87], [0.92, 3.59, 16.94], [2.11, 6.18, 17.1], [4.64, 2.47, 17.13], [4.31, 8.45, 17.44], [2.73, 7.78, 17.7], [1.35, 4.89, 18.06], [2.63, 0.15, 18.07], [1.58, 8.84, 18.63], [5.07, 5.49, 18.63], [4.71, 2.23, 18.85], [2.39, 4.25, 19.26], [2.03, 0.99, 19.47], [3.0, 7.14, 19.47], [4.47, 6.34, 20.04], [0.5, 1.59, 20.05], [1.85, 8.2, 20.4], [0.27, 7.53, 20.67], [2.44, 4.03, 20.99], [4.97, 0.31, 20.99], [0.88, 2.9, 21.2], [3.99, 5.11, 21.22], [3.48, 2.9, 22.0], [1.37, 5.12, 21.99], [2.65, 7.65, 22.1], [5.06, 4.03, 22.25], [1.95, 0.47, 22.45], [3.22, 9.26, 22.68], [1.84, 6.41, 23.1], [2.91, 1.7, 23.15], [4.41, 0.82, 23.61], [0.42, 7.37, 23.52], [4.98, 4.19, 23.96], [2.69, 5.86, 24.47], [2.24, 2.39, 24.58], [3.58, 8.75, 24.55], [5.07, 7.92, 25.06], [1.31, 2.61, 26.13], [4.63, 0.1, 25.23], [0.84, 9.13, 25.86], [4.07, 5.01, 25.17], [0.2, 1.17, 26.27], [3.7, 4.17, 26.64], [4.84, 6.49, 26.0], [2.34, 17.67, 7.07], [1.77, 10.41, 7.18], [3.92, 12.68, 7.07], [2.91, 0.04, 7.9], [0.64, 15.13, 7.26], [4.52, 14.18, 7.81], [2.96, 11.46, 7.89], [1.81, 16.25, 7.93], [3.22, 15.26, 8.53], [1.96, 12.43, 8.92], [3.73, 18.31, 9.32], [4.24, 10.53, 8.88], [1.18, 16.87, 9.45], [4.79, 13.7, 9.55], [1.04, 13.02, 10.23], [5.01, 17.57, 10.12], [3.56, 14.76, 10.41], [1.98, 14.25, 10.91], [4.32, 10.47, 10.84], [4.26, 16.29, 11.06], [0.32, 18.9, 11.15], [0.57, 11.58, 11.14], [2.87, 18.88, 11.89], [3.21, 11.61, 11.87], [4.4, 14.17, 12.09], [1.69, 10.46, 12.12], [1.35, 16.44, 12.43], [5.02, 15.77, 12.7], [3.65, 12.88, 13.05], [2.4, 17.63, 13.06], [3.87, 16.83, 13.62], [2.11, 13.48, 13.63], [1.76, 10.22, 13.84], [4.68, 12.24, 14.25], [1.8, 18.48, 14.46], [5.29, 15.13, 14.47], [1.52, 14.33, 15.03], [2.79, 9.58, 15.04], [4.14, 16.19, 15.39], [2.56, 15.52, 15.66], [4.75, 12.0, 15.97], [4.77, 17.79, 16.0], [3.22, 10.89, 16.15], [1.03, 13.11, 16.23], [0.59, 10.86, 16.87], [3.65, 13.08, 16.94], [4.84, 15.68, 17.1], [2.13, 11.97, 17.13], [1.79, 17.95, 17.44], [0.21, 17.28, 17.7], [4.08, 14.39, 18.06], [0.11, 9.64, 18.07], [4.31, 18.34, 18.63], [2.55, 14.99, 18.63], [2.19, 11.73, 18.85], [5.12, 13.75, 19.26], [4.76, 10.49, 19.47], [0.48, 16.63, 19.47], [1.95, 15.83, 20.04], [3.23, 11.09, 20.05], [4.58, 17.7, 20.4], [3.0, 17.02, 20.67], [5.19, 13.51, 20.97], [2.48, 9.8, 21.01], [3.67, 12.39, 21.16], [1.48, 14.62, 21.24], [1.04, 12.38, 21.89], [4.09, 14.6, 21.92], [5.24, 17.18, 22.1], [2.58, 13.48, 22.13], [4.74, 10.02, 22.4], [0.59, 18.8, 22.68], [4.44, 15.91, 23.03], [0.56, 11.16, 23.05], [2.02, 10.31, 23.59], [2.88, 16.5, 23.53], [2.7, 13.25, 23.86], [5.39, 15.31, 24.32], [5.28, 11.97, 24.5], [0.82, 18.06, 24.45], [2.25, 17.16, 25.0], [3.75, 12.64, 25.06], [2.37, 9.82, 25.32], [3.37, 18.29, 25.72], [0.25, 15.07, 26.04], [3.05, 11.29, 25.97], [4.17, 13.87, 26.24], [1.83, 15.96, 26.2], [1.49, 12.67, 39.04], [2.78, 10.3, 39.0], [4.12, 12.67, 39.03], [2.84, 15.04, 36.9], [2.8, 11.89, 36.82], [0.2, 13.45, 36.82], [1.49, 12.66, 34.64], [2.78, 10.29, 34.65], [4.12, 12.66, 34.65], [2.83, 15.04, 32.51], [2.8, 11.88, 32.45], [5.41, 13.46, 32.45], [1.48, 12.65, 30.27], [2.73, 10.27, 30.29], [4.11, 12.63, 30.23], [2.89, 15.0, 28.31], [2.57, 11.76, 28.06], [0.29, 13.41, 28.01], [4.07, 7.92, 39.04], [0.11, 5.55, 39.0], [1.44, 7.92, 39.03], [0.16, 10.3, 36.9], [0.12, 7.15, 36.82], [2.77, 8.7, 36.82], [4.07, 7.92, 34.64], [0.1, 5.54, 34.65], [1.44, 7.91, 34.65], [5.39, 10.29, 32.48], [5.34, 7.15, 32.46], [2.74, 8.69, 32.46], [4.0, 7.9, 30.26], [5.32, 5.54, 30.26], [1.36, 7.94, 30.27], [5.26, 10.23, 28.17], [5.3, 7.14, 28.06], [2.66, 8.67, 28.0], [1.39, 3.17, 39.04], [2.68, 0.8, 39.0], [4.02, 3.17, 39.03], [2.73, 5.55, 36.9], [2.69, 2.4, 36.82], [0.09, 3.95, 36.82], [1.39, 3.17, 34.64], [2.68, 0.79, 34.65], [4.02, 3.17, 34.65], [2.73, 5.55, 32.5], [2.7, 2.41, 32.45], [0.12, 3.95, 32.46], [1.42, 3.21, 30.24], [2.72, 0.8, 30.27], [4.04, 3.19, 30.27], [2.69, 5.56, 28.27], [2.82, 2.45, 27.99], [0.16, 3.83, 27.91], [4.17, 17.42, 39.04], [0.21, 15.05, 39.0], [1.55, 17.42, 39.03], [0.06, 0.8, 36.9], [0.23, 16.64, 36.82], [2.87, 18.2, 36.82], [4.17, 17.41, 34.64], [0.21, 15.04, 34.65], [1.55, 17.41, 34.65], [0.06, 0.79, 32.59], [0.26, 16.63, 32.45], [2.89, 18.2, 32.44], [4.21, 17.38, 30.27], [0.23, 15.02, 30.26], [1.61, 17.38, 30.23], [0.15, 0.77, 28.66], [5.46, 16.64, 27.98], [3.08, 18.24, 28.0]], "largest_force_eV_per_A": 0.057}, "notes_on_the_results": {"warnings": ["The joined cell has rearranged, moving an atom of O in Al₂Ge₂O₇ by 2.4 Å, and another search could end elsewhere.", "The crystals have begun to react or mix, and the values include that. These atoms have lost at least half of their shortest bonds to their own crystal, and are bonded to the other: 1 Ge of Al₂Ge₂O₇ (from O to Pd) and 1 O of Al₂Ge₂O₇ (from Ge to Pd).", "Alone, the slab of Al₂Ge₂O₇ has rearranged, moving an atom of Al by 2.0 Å. Its bare levels are that slab's, and the work is measured against it.", "The method joins the film to the table's slab again only where under 0.5 J/m² of work is left, so this joined cell is the search's own, and may not be the lowest. A lower one would have a higher work, and could have another line-up and dipole.", "The comparison with measurements had each search's own bare slabs and joined cell, so it doesn't test a work that is found this way."]}, "run_times": ["structure search with the learned potential PET-MAD and D3 (248 atoms): 814 s on 16 vCPUs (AMD EPYC).", "r²SCAN+rVV10 potentials and edges of a bulk crystal in our DFT code (22 atoms): 6 s on 16 vCPUs (AMD EPYC).", "HSE06 band edges of a bulk crystal in our DFT code (22 atoms): 12 s on 60 vCPUs (AMD EPYC).", "r²SCAN+rVV10 relaxation of a slab in our DFT code, 5 runs (72 to 248 atoms): 114 to 3,635 s each on 16 vCPUs (AMD EPYC, Intel Xeon).", "r²SCAN+rVV10 single point of a slab in our DFT code, 2 runs (248 atoms): 327 to 394 s each on 60 vCPUs (AMD EPYC).", "r²SCAN+rVV10 single point of a slab in our DFT code, 3 runs (72 to 176 atoms): 107 to 136 s each on 16 vCPUs (AMD EPYC).", "r²SCAN+rVV10 single point of the table's slab in our DFT code (176 atoms): 235 s on 16 vCPUs (Intel Xeon).", "HSE06 band edges of Al₂Ge₂O₇, at listed points and over the zone, in our DFT code (22 atoms): 19 s on 16 vCPUs (AMD EPYC)."]}